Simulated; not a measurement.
{"material": "P4/nmm PrOI(001) on Fm-3m SrO(100)", "family": "junctions of semiconductors and insulators", "design": {"substrate": "SrO", "film": "PrOI", "fit": 1}, "method": "One abrupt interface between two stoichiometric slabs in vacuum, at 0 K, with the film strained to the substrate. Indices are on the axes of each space group's standard setting. Each crystal was relaxed beforehand in r²SCAN+rVV10 in VASP. The learned potential PET-MAD ranked its faces and endings, and with D3 chose the arrangement, and but for magnetic metals and some other magnets set the film's thinning and inner displacements and each slab's far face, which DFT holds as they are. r²SCAN+rVV10 in our DFT code (PAW, 480 eV, dipole correction) relaxed up to 6 Å on each side of the interface, and the same atoms of each slab alone, for up to three pairs of endings. The values are those of the pair with the highest work of separation less the cost of its two cuts, which is the potential's less what the bare slabs gain in DFT. Band edges are those of the unstrained bulk crystals in HSE06, plus any spin–orbit shift from r²SCAN in VASP, lined up by the atoms' potentials in each slab's middle, and followed to the interface along any field there.", "check_against_measurements": {"summary": "The valence offsets were compared with published measurements on 103 pairs, whatever face was measured, and the conduction offsets on 40, many of them derived from measured gaps. They were 0.91 and 0.93 eV off (root mean square). Half of the valence offsets were within 0.38 eV, but 19 missed by over 1 eV, and the worst by 3.9 eV. Sorted afterwards, those with a face that is said to be made neutral by a partly filled plane, or with a warning of a field, did no better than predicting no change, and those with a gap of over 6 eV were about 1.2 eV off. The work and the dipole are unchecked. About a fifth of the library was added after this comparison: most of its magnets, ordered alloys and semimetals, every crystal of over 24 atoms, and those with Pr, Nd or a noble gas.", "properties": {"valence offset": {"bar": "missed, with a mean error in a change of 0.92 eV, against a bar of 0.35 and 1.76 for predicting no change", "least_change_taken_as_resolved": "0.95 eV"}, "conduction offset": {"bar": "missed, with a mean error in a change of 0.70 eV, against a bar of 0.35 and 1.42 for predicting no change", "least_change_taken_as_resolved": "0.95 eV"}}}, "known_limit": "Our DFT code often warns that a k-mesh, which is shifted off Γ, lacks the crystal's symmetry. For 107 bulk crystals with that warning, the HSE06 gaps were within 0.1 eV of VASP's. Its effect on the slabs is untested.", "warnings": ["The 4f electrons of Pr are held in the core, as for a trivalent atom, by pslibrary's PAW files with an added f projector that was set by agreement with VASP.", "In real PrOI, 4f levels can lie inside this gap, which may then be narrower by over 1 eV, with a higher valence edge, and neither code has them.", "Nothing tests how far the two crystals would react in time, or whether this interface could be grown. Other faces, endings or oxygen contents can give very different values."], "substrate": {"formula": "SrO", "space_group": "Fm-3m", "lattice_lengths_A": [5.149, 5.149, 5.149], "face": "(100)", "cells_in_the_ending": 1, "outer_planes_before_relaxing": "SrO, SrO at 2.6 Å", "on_the_relaxed_bare_face": "each element's outermost atom lies at a depth of 0.0 Å for Sr and 0.1 Å for O", "hse06_gap_eV": 4.77, "r2scan_rvv10_gap_without_spin_orbit_coupling_eV": 3.75, "spin_orbit_coupling_included": true, "bare_ionisation_energy_eV": 4.81, "bare_electron_affinity_eV": 0.04}, "film": {"formula": "PrOI", "space_group": "P4/nmm", "lattice_lengths_A": [4.105, 4.105, 9.232], "face": "(001)", "cells_in_the_ending": 1, "outer_planes_before_relaxing": "I, Pr at 1.9 Å", "on_the_relaxed_bare_face": "each element's outermost atom lies at a depth of 0.0 Å for I, 1.9 Å for Pr and 3.1 Å for O", "note": "The lattice lengths are the unstrained crystal's, and the bare levels the strained film's.", "hse06_gap_eV": 4.32, "r2scan_rvv10_gap_without_spin_orbit_coupling_eV": 4.03, "spin_orbit_coupling_included": true, "bare_ionisation_energy_eV": 6.73, "bare_electron_affinity_eV": 2.41}, "fit": "4 cells of PrOI(001) on 5 of SrO(100), with [010] along [01-3], in 66.3 Å² and 118 atoms; the film is strained by −0.8% and −0.8% in the plane and +2.2% along its normal", "values": {"valence_offset_eV": -1.94, "conduction_offset_eV": -2.39, "work_of_separation_J_per_m2": 0.25, "shortest_distance_across_A": 3.62, "interface_dipole_eV": -0.02, "alignment": "staggered (type II), with the lower conduction edge in PrOI and the higher valence edge in SrO"}, "standard_errors": {}, "definitions": {"valence_offset_eV": "The film's valence edge less the substrate's.", "conduction_offset_eV": "The film's conduction edge less the substrate's.", "work_of_separation_J_per_m2": "The energy to part the interface into two relaxed slabs, with the film still strained.", "shortest_distance_across_A": "The shortest distance between an atom of the substrate and one of the film.", "interface_dipole_eV": "How far joining raises the film's levels against the substrate's, from where a common vacuum level puts them."}, "search": ["the learned potential PET-MAD, with D3's dispersion, relaxed 32 placings, and has a work of separation of 0.45 J/m² for this one", "SrO ends, before relaxing and in one cell of its face, in SrO, SrO at 2.6 Å", "PrOI ends, before relaxing and in one cell of its face, in I, Pr at 1.9 Å", "the potential has no spin, and was given La in place of Pr"], "other_endings": [], "bonding": "shortest distance across 3.62 Å (I–Sr, the film's atom first); contacts within 1.17 times their covalent radii and 0.7 Å of both atoms' shortest: I–Sr 6.0 per nm² at 3.62–3.77 Å", "structure": {"cell_A": [[3.641, 7.282, 0.0], [-7.282, 3.641, 0.0], [0.0, 0.0, 48.0]], "symbols": "Sr O Sr O Sr O Sr O Sr O Sr O Sr O Sr O Sr O Sr O Sr O Sr O Sr O Sr O Sr O Sr O Sr O Sr O Sr O Sr O Sr O Sr O Sr O Sr O Sr O Sr O Sr O Sr O Sr O Sr O Sr O Sr O Sr O Sr O Sr O I Pr O O Pr I I Pr O O Pr I I Pr O O Pr I I Pr O O Pr I I Pr O O Pr I I Pr O O Pr I I Pr O O Pr I I Pr O O Pr I", "substrate_atoms": 70, "positions_from_the_learned_potential_A": [[-3.64, 3.64, 6.64], [-1.82, 5.46, 6.71], [-1.82, 5.46, 9.19], [-3.64, 3.64, 9.19], [-3.64, 3.64, 11.77], [-1.82, 5.46, 11.77], [-1.82, 5.46, 14.34], [-3.64, 3.64, 14.34], [-3.64, 3.64, 16.92], [-1.82, 5.46, 16.92], [-1.82, 5.46, 19.51], [-3.64, 3.64, 19.48], [-3.64, 3.64, 22.08], [-1.8, 5.45, 21.94], [-3.64, 7.28, 6.64], [-1.82, 9.1, 6.71], [-1.82, 9.1, 9.19], [-3.64, 7.28, 9.19], [-3.64, 7.28, 11.77], [-1.82, 9.1, 11.77], [-1.82, 9.1, 14.34], [-3.64, 7.28, 14.34], [-3.64, 7.28, 16.92], [-1.82, 9.1, 16.92], [-1.82, 9.1, 19.51], [-3.64, 7.28, 19.48], [-3.64, 7.28, 22.09], [-1.82, 9.09, 21.95], [3.64, 7.28, 6.64], [-5.46, 5.46, 6.71], [-5.46, 5.46, 9.19], [-0.0, 0.0, 9.19], [0.0, 0.0, 11.77], [-5.46, 5.46, 11.77], [-5.46, 5.46, 14.34], [0.0, 0.0, 14.34], [0.0, 0.0, 16.92], [-5.46, 5.46, 16.92], [-5.46, 5.46, 19.51], [-7.28, 3.65, 19.48], [-7.28, 3.64, 22.1], [-5.46, 5.47, 21.96], [-0.0, 3.64, 6.64], [1.82, 5.46, 6.71], [1.82, 5.46, 9.19], [-0.0, 3.64, 9.19], [-0.0, 3.64, 11.77], [1.82, 5.46, 11.77], [1.82, 5.46, 14.34], [-0.0, 3.64, 14.34], [-0.0, 3.64, 16.92], [1.82, 5.46, 16.92], [1.82, 5.46, 19.51], [0.0, 3.64, 19.48], [0.0, 3.64, 22.1], [1.84, 5.48, 21.94], [-0.0, 7.28, 6.64], [-1.82, 1.82, 6.71], [-1.82, 1.82, 9.19], [-0.0, 7.28, 9.19], [-0.0, 7.28, 11.77], [-1.82, 1.82, 11.77], [-1.82, 1.82, 14.34], [-0.0, 7.28, 14.34], [-0.0, 7.28, 16.92], [-1.82, 1.82, 16.92], [-1.82, 1.82, 19.51], [0.0, 7.28, 19.48], [-0.0, 7.28, 22.1], [-1.83, 1.83, 21.95], [-1.66, 3.85, 41.36], [-2.58, 6.58, 39.42], [-3.48, 4.76, 38.2], [-0.75, 5.67, 38.19], [-1.66, 3.85, 36.96], [-2.57, 6.58, 35.07], [-1.66, 3.85, 31.8], [-2.58, 6.58, 29.91], [-3.49, 4.76, 28.66], [-0.76, 5.67, 28.66], [-1.66, 3.85, 27.46], [-2.58, 6.6, 25.48], [0.16, 7.49, 41.36], [-4.4, 2.94, 39.42], [-1.66, 8.4, 38.2], [-2.57, 2.03, 38.19], [0.16, 7.49, 36.96], [-4.39, 2.94, 35.07], [0.16, 7.49, 31.8], [-4.4, 2.94, 29.91], [-1.66, 8.4, 28.66], [-2.57, 2.03, 28.66], [0.15, 7.49, 27.46], [-4.37, 2.93, 25.49], [-5.3, 5.67, 41.36], [1.06, 4.76, 39.42], [0.16, 2.94, 38.2], [-4.39, 7.49, 38.19], [-5.31, 5.67, 36.96], [1.07, 4.76, 35.07], [-5.3, 5.67, 31.8], [1.07, 4.76, 29.91], [0.15, 2.94, 28.66], [-4.4, 7.49, 28.66], [-5.31, 5.67, 27.46], [1.04, 4.76, 25.46], [-3.48, 9.31, 41.36], [-0.76, 1.12, 39.42], [1.98, 6.58, 38.2], [-6.22, 3.85, 38.19], [-3.49, 9.31, 36.96], [-0.75, 1.12, 35.07], [-3.48, 9.31, 31.8], [-0.76, 1.12, 29.91], [1.97, 6.58, 28.66], [-6.21, 3.85, 28.66], [-3.49, 9.31, 27.46], [-0.75, 1.09, 25.47]], "relaxed_positions_A": [[-3.64, 3.64, 6.64], [-1.82, 5.46, 6.71], [-1.82, 5.46, 9.19], [-3.64, 3.64, 9.19], [-3.64, 3.64, 11.77], [-1.82, 5.46, 11.77], [-1.82, 5.46, 14.34], [-3.64, 3.64, 14.34], [-3.64, 3.64, 16.92], [-1.82, 5.46, 16.92], [-1.82, 5.46, 19.49], [-3.64, 3.64, 19.51], [-3.64, 3.64, 22.03], [-1.81, 5.45, 21.97], [-3.64, 7.28, 6.64], [-1.82, 9.1, 6.71], [-1.82, 9.1, 9.19], [-3.64, 7.28, 9.19], [-3.64, 7.28, 11.77], [-1.82, 9.1, 11.77], [-1.82, 9.1, 14.34], [-3.64, 7.28, 14.34], [-3.64, 7.28, 16.92], [-1.82, 9.1, 16.92], [-1.82, 9.1, 19.49], [-3.64, 7.28, 19.51], [-3.64, 7.28, 22.03], [-1.83, 9.1, 21.97], [3.64, 7.28, 6.64], [-5.46, 5.46, 6.71], [-5.46, 5.46, 9.19], [-0.0, 0.0, 9.19], [0.0, 0.0, 11.77], [-5.46, 5.46, 11.77], [-5.46, 5.46, 14.34], [0.0, 0.0, 14.34], [0.0, 0.0, 16.92], [-5.46, 5.46, 16.92], [-5.46, 5.46, 19.49], [-7.28, 3.64, 19.51], [-7.28, 3.64, 22.03], [-5.46, 5.47, 21.98], [-0.0, 3.64, 6.64], [1.82, 5.46, 6.71], [1.82, 5.46, 9.19], [-0.0, 3.64, 9.19], [0.0, 3.64, 11.77], [1.82, 5.46, 11.77], [1.82, 5.46, 14.34], [0.0, 3.64, 14.34], [0.0, 3.64, 16.92], [1.82, 5.46, 16.92], [1.82, 5.46, 19.49], [0.0, 3.64, 19.51], [-0.0, 3.64, 22.04], [1.83, 5.47, 21.96], [-0.0, 7.28, 6.64], [-1.82, 1.82, 6.71], [-1.82, 1.82, 9.19], [-0.0, 7.28, 9.19], [0.0, 7.28, 11.77], [-1.82, 1.82, 11.77], [-1.82, 1.82, 14.34], [0.0, 7.28, 14.34], [0.0, 7.28, 16.92], [-1.82, 1.82, 16.92], [-1.82, 1.82, 19.49], [-0.0, 7.28, 19.51], [-0.0, 7.28, 22.03], [-1.83, 1.83, 21.97], [-1.67, 3.84, 41.25], [-2.58, 6.57, 39.3], [-3.48, 4.75, 38.08], [-0.76, 5.66, 38.08], [-1.67, 3.85, 36.85], [-2.58, 6.57, 34.96], [-1.66, 3.84, 31.69], [-2.58, 6.58, 29.79], [-3.49, 4.76, 28.59], [-0.76, 5.67, 28.6], [-1.67, 3.85, 27.4], [-2.57, 6.59, 25.49], [0.16, 7.48, 41.25], [-4.4, 2.93, 39.3], [-1.66, 8.39, 38.08], [-2.58, 2.02, 38.08], [0.15, 7.49, 36.85], [-4.4, 2.93, 34.96], [0.16, 7.49, 31.69], [-4.4, 2.94, 29.79], [-1.67, 8.4, 28.6], [-2.58, 2.03, 28.6], [0.15, 7.49, 27.41], [-4.38, 2.93, 25.5], [-5.31, 5.66, 41.25], [1.06, 4.75, 39.3], [0.16, 2.93, 38.08], [-4.4, 7.48, 38.08], [-5.31, 5.67, 36.85], [1.07, 4.75, 34.96], [-5.31, 5.66, 31.69], [1.06, 4.76, 29.79], [0.15, 2.93, 28.6], [-4.4, 7.49, 28.6], [-5.31, 5.67, 27.4], [1.05, 4.75, 25.48], [-3.49, 9.3, 41.25], [-0.76, 1.11, 39.3], [1.98, 6.57, 38.08], [-6.22, 3.84, 38.08], [-3.49, 9.31, 36.85], [-0.76, 1.11, 34.96], [-3.49, 9.31, 31.69], [-0.76, 1.12, 29.79], [1.97, 6.58, 28.6], [-6.22, 3.85, 28.6], [-3.49, 9.31, 27.4], [-0.76, 1.1, 25.49]], "largest_force_eV_per_A": 0.045}, "run_times": ["structure search with the learned potential PET-MAD and D3 (118 atoms): 121 s on 16 vCPUs (AMD EPYC).", "r²SCAN+rVV10 potentials and edges of a bulk crystal in our DFT code, 2 runs (2 to 6 atoms): 6 to 8 s each on 16 vCPUs (Intel Xeon).", "HSE06 band edges of a bulk crystal in our DFT code (2 atoms): 6 s on 16 vCPUs (Intel Xeon).", "HSE06 band edges of a bulk crystal in our DFT code (6 atoms): 26 s on 16 vCPUs (AMD EPYC).", "r²SCAN+rVV10 relaxation of a slab in our DFT code, 3 runs (48 to 118 atoms): 30 to 662 s each on 16 vCPUs (AMD EPYC, Intel Xeon).", "r²SCAN+rVV10 single point of a slab in our DFT code, 3 runs (48 to 118 atoms): 36 to 1,427 s each on 16 vCPUs (AMD EPYC, Intel Xeon)."]}